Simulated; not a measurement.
{"subject": "Diffusion of O as an interstitial along the coincidence interface of NiAl(110) with N-terminated wurtzite AlN(000-1)", "series": ["Interstitials diffusing along the coincidence interface of NiAl(110) with N-terminated wurtzite AlN(000-1), in which the moving element changes", "Diffusion of O as an interstitial along interfaces of NiAl (CsCl type), in which the liner or cap changes"], "method": "Plane-wave PAW r²SCAN, at a cutoff of 540 eV, with no spin–orbit coupling, zero-point energy, tunnelling or entropy. The periodic cell has 196 sites and one defect, 8.1 Å from its images. Its size is fixed, as are the atoms at its second interface, 14.2 Å away through the NiAl and 10.3 Å on the other side. The perfect crystal's cell has 128 sites, and meshes that are about as dense. A learned potential proposed the defect's forms and the hops between them, some of several atoms at once, from 4.5 Å into the NiAl, where heights are negative, to 1.0 Å beyond the interface. The guest wasn't tried on the sites of the AlN or inside that, where it may lie lower. An optimiser of ours then relaxed on r²SCAN's forces the forms that might be lowest, and the forms and saddles of the lowest routes, aiming at 0.03 eV/Å, on 4 k-points and with a Gaussian smearing of 0.25 eV. Those runs had no spin. Hops in which atoms pass from site to site in a ring round the cell, or that take an antisite about half its width from the rest of the defect, were left out. Each relaxed hop was traced from end to end, in steps that move no atom by more than about 1 Å, so a short one may have no points but its ends and its top. No frequencies were calculated. Each energy is a single point on 26 k-points, with a search for lower electronic states, extrapolated from a smearing of 0.15 eV. There the program solves a few k-points and interpolates to the rest, and the search's trials take a coarser mesh. The other methods are such single points on r²SCAN's deciding structures, on 26 k-points, scaled to their own volume of NiAl: PBEsol (510 eV, lengths × 0.9993) and RPBE (510 eV, lengths × 1.0186). Lengths, charges and moments are r²SCAN's. A route is a chain of hops that carries O on without end, at least partly along the named direction, and its migration barrier is its highest point over that defect's lowest form. Each migration barrier counts from the lowest state in its own cell, so where the interface binds the mover it can have a higher one than the crystal and still carry more.", "known_errors": "In random cases without a gap, a second search, twice as hard and on another potential, changed the easiest direction's value by 0.03 eV on average (2% of the mean value), and by over 0.1 eV in 4 of 32, and the other direction's by 0.02 eV on average (1% of the mean value), and by over 0.1 eV in 3 of 32. In tests, mostly of metals' grain boundaries, a new search in a cell of about twice the area changed the easiest direction's value by 0.15 eV on average (8% of the mean value), and by over 0.1 eV in 7 of 12, and the other direction's by 0.13 eV on average (6% of the mean value), and by over 0.1 eV in 3 of 11. One ordered boundary or interface at 0 K isn't a real one, which is more disordered and has many routes.", "lab_check": "This sort missed its lab check, of activation energies along wires' interfaces. Differences between liners or caps were off by 0.39 eV, or 128% of their measured size. Real liners and caps are often amorphous, and ours are crystals.", "clean_interface": {"method": "r²SCAN", "surface_cells_of_wire_and_partner": [8, 11], "angle_between_their_shortest_lattice_vectors_deg": 12.4, "wire_strain_percent": 0, "partner_principal_strains_percent": [3.7, -2.7], "wire_thickness_A": 14.2, "partner_thickness_A": 10.3, "wire_atoms_in_a_full_layer": 16, "wire_atoms_added_at_the_interface": -4, "wires_outer_layers": [{"atoms": 12, "spacing_from_the_partners_first_layer_A": 1.84}], "pairs_across_the_interface": {"Al-Al": {"shortest_A": 2.65, "within_2.9_A": {"pairs_per_nm2": 6.5, "mean_A": 2.77}}, "Al-N": {"shortest_A": 1.88, "within_2.3_A": {"pairs_per_nm2": 7.5, "mean_A": 1.94}}, "Ni-Al": {"shortest_A": 2.72, "within_2.94_A": {"pairs_per_nm2": 5.4, "mean_A": 2.83}}, "Ni-N": {"shortest_A": 1.98, "within_2.34_A": {"pairs_per_nm2": 5.4, "mean_A": 2.03}}}, "work_of_separation_J_m2": 3.96, "parted_face": "The faces keep the interface's own arrangement or number of atoms, so they aren't both perfect.", "work_of_adhesion_against_a_perfect_face_J_m2": 3.44, "work_of_parting_one_layer_within_the_wire_J_m2": 3.42, "found_by": "learned potentials' searches over translations and the number of the wire's formula units, with the lowest forms relaxed in r²SCAN. The orientation and termination were chosen, and the interface was kept sharp.", "antisites": "The clean interface already has Ni on a site of the crystal's Al (2.8 Å from the plane). Sites here are named by their atoms in the clean cell. So a guest or vacancy in such an atom's place is really on the other sublattice, and its binding includes that antisite's removal, while the other element in its place restores the crystal's order."}, "doubts": ["Some of these results are doubtful; see the notes after them."], "in_the_perfect_crystal": [{"defect": "O as an interstitial", "searched": {"PET-MAD": {"starts": 19, "forms": 1, "paths": 5}, "r²SCAN": {"forms": 2, "paths": 1, "further_tops_looked_at": 1}}, "forms": [{"form": "A", "O": {"neighbours_A": {"Al": [1.77, 1.77], "Ni": [1.92, 1.92]}, "next_atom_beyond_those_A": 2.62, "Voronoi_volume_A3": 8.4, "Bader_charge_e": -1.6}, "over_the_lowest_form_eV": {"r²SCAN": 0.0}}, {"form": "B", "O": {"neighbours_A": {"Al": [1.73, 1.73], "Ni": [2.14, 2.14, 2.23, 2.23]}, "next_atom_beyond_those_A": 3.18, "Voronoi_volume_A3": 8.2, "Bader_charge_e": -1.6}, "over_the_lowest_form_eV": {"r²SCAN": 0.06}}], "main_hops": [{"hop": 1, "between_forms": ["B", "B"], "atoms_that_move_A": [["O", 2.03]], "O_at_the_top": {"neighbours_A": {"Al": [1.73, 1.73], "Ni": [2.14, 2.14, 2.23, 2.23]}, "next_atom_beyond_those_A": 3.18, "Voronoi_volume_A3": 8.2, "Bader_charge_e": -1.6}, "top": "Its higher end, as no barrier was found between the two.", "top_over_its_two_ends_eV": {"r²SCAN": [0.0, 0.0]}, "top_over_the_lowest_form_eV": {"r²SCAN": 0.06}}], "lowest_route_in_any_direction": {"hops_in_a_repeat": 2, "repeat_A": 2.86, "highest_hop": 1, "migration_barrier_eV": {"r²SCAN": 0.06, "PBEsol": 0.15, "RPBE": 0.09}}}], "at_the_interface": [{"defect": "O as an interstitial", "searched": {"PET-MAD": {"starts": 224, "forms": 46, "paths": 229}, "r²SCAN": {"forms": 16, "paths": 12, "further_tops_looked_at": 13}}, "forms": [{"form": "A", "O": {"height_A": -1.17, "neighbours_A": {"Al": [1.79, 1.81, 1.82]}, "next_atom_beyond_those_A": 2.67, "Voronoi_volume_A3": 11.9}, "atoms_between_sites": ["Ni", "O"], "host_atoms_well_off_their_sites": 1, "over_the_lowest_form_eV": {"r²SCAN": 0.0}}, {"form": "B", "O": {"height_A": -1.17, "neighbours_A": {"Al": [1.87, 1.89, 1.9, 1.98]}, "next_atom_beyond_those_A": 2.67, "Voronoi_volume_A3": 10.5, "Bader_charge_e": -1.84}, "atoms_between_sites": ["Al", "O"], "host_atoms_well_off_their_sites": 1, "over_the_lowest_form_eV": {"r²SCAN": 0.19}}, {"form": "C", "O": {"height_A": -1.14, "neighbours_A": {"Al": [1.83, 1.83, 1.87], "Ni": [2.03]}, "next_atom_beyond_those_A": 2.68, "Voronoi_volume_A3": 10.2, "Bader_charge_e": -1.72}, "over_the_lowest_form_eV": {"r²SCAN": 0.5}}, {"form": "D", "O": {"height_A": -1.35, "neighbours_A": {"Al": [1.82, 1.83, 1.96], "Ni": [2.08]}, "next_atom_beyond_those_A": 2.74, "Voronoi_volume_A3": 10.7, "Bader_charge_e": -1.72}, "over_the_lowest_form_eV": {"r²SCAN": 0.58}}, {"form": "E", "O": {"height_A": -1.3, "neighbours_A": {"Al": [1.79, 1.8, 1.95], "Ni": [2.07]}, "next_atom_beyond_those_A": 2.62, "Voronoi_volume_A3": 10.2, "Bader_charge_e": -1.71}, "over_the_lowest_form_eV": {"r²SCAN": 0.69}}, {"form": "F", "O": {"height_A": -1.22, "neighbours_A": {"Al": [1.88, 1.89, 1.96], "Ni": [2.03]}, "next_atom_beyond_those_A": 2.58, "Voronoi_volume_A3": 10.6}, "atoms_between_sites": ["Al", "O"], "over_the_lowest_form_eV": {"r²SCAN": 0.8}}, {"form": "G", "O": {"height_A": -1.03, "neighbours_A": {"Al": [1.79, 1.8], "Ni": [2.06, 2.06]}, "next_atom_beyond_those_A": 2.56, "Voronoi_volume_A3": 9.8, "moment_muB": 0.02}, "over_the_lowest_form_eV": {"r²SCAN": 0.83}}, {"form": "H", "O": {"height_A": -1.14, "neighbours_A": {"Al": [1.84, 1.85, 1.92], "Ni": [2.12]}, "next_atom_beyond_those_A": 2.73, "Voronoi_volume_A3": 10.2, "Bader_charge_e": -1.69}, "over_the_lowest_form_eV": {"r²SCAN": 0.87}}, {"form": "I", "O": {"height_A": -1.43, "neighbours_A": {"Al": [1.82, 1.88], "Ni": [2.01, 2.09]}, "next_atom_beyond_those_A": 2.81, "Voronoi_volume_A3": 11.8, "Bader_charge_e": -1.56}, "over_the_lowest_form_eV": {"r²SCAN": 0.95}}, {"form": "J", "O": {"height_A": -1.07, "neighbours_A": {"Al": [1.76, 1.77], "Ni": [2.01, 2.07]}, "next_atom_beyond_those_A": 2.66, "Voronoi_volume_A3": 9.4, "Bader_charge_e": -1.63}, "over_the_lowest_form_eV": {"r²SCAN": 1.36}}, {"form": "K", "O": {"height_A": -1.48, "neighbours_A": {"Al": [1.78, 1.81], "Ni": [2.03, 2.06]}, "next_atom_beyond_those_A": 2.7, "Voronoi_volume_A3": 10.2, "Bader_charge_e": -1.58}, "atoms_between_sites": ["Ni", "O"], "over_the_lowest_form_eV": {"r²SCAN": 1.45}}], "main_hops": [{"hop": 1, "between_forms": ["E", "D"], "atoms_that_move_A": [["O", 1.92]], "O_at_the_top": {"height_A": -1.21, "neighbours_A": {"Al": [1.7, 1.7], "Ni": [1.92]}, "next_atom_beyond_those_A": 2.69, "Voronoi_volume_A3": 11.9, "Bader_charge_e": -1.62}, "top_over_its_two_ends_eV": {"r²SCAN": [0.36, 0.47]}, "top_over_the_lowest_form_eV": {"r²SCAN": 1.05}}, {"hop": 2, "between_forms": ["E", "H"], "atoms_that_move_A": [["O", 1.15]], "O_at_the_top": {"height_A": -1.08, "neighbours_A": {"Al": [1.92, 1.94, 1.99, 2.28], "Ni": [2.14]}, "next_atom_beyond_those_A": 2.62, "Voronoi_volume_A3": 9.6, "moment_muB": 0.02}, "top_over_its_two_ends_eV": {"r²SCAN": [0.37, 0.19]}, "top_over_the_lowest_form_eV": {"r²SCAN": 1.06}}, {"hop": 3, "between_forms": ["F", "H"], "atoms_that_move_A": [["O", 1.66]], "O_at_the_top": {"height_A": -1.23, "neighbours_A": {"Al": [1.75, 1.77], "Ni": [1.95]}, "next_atom_beyond_those_A": 2.69, "Voronoi_volume_A3": 11.8, "Bader_charge_e": -1.59}, "top_over_its_two_ends_eV": {"r²SCAN": [0.39, 0.33]}, "top_over_the_lowest_form_eV": {"r²SCAN": 1.2}}, {"hop": 4, "between_forms": ["I", "B"], "atoms_that_move_A": [["O", 2.16], ["Al", 1.42]], "O_at_the_top": {"height_A": -1.24, "neighbours_A": {"Al": [1.8, 1.8], "Ni": [2.08]}, "next_atom_beyond_those_A": 2.59, "Voronoi_volume_A3": 11.6, "Bader_charge_e": -1.62}, "top_over_its_two_ends_eV": {"r²SCAN": [0.4, 1.16]}, "top_over_the_lowest_form_eV": {"r²SCAN": 1.35}}, {"hop": 5, "between_forms": ["D", "G"], "atoms_that_move_A": [["O", 2.28]], "O_at_the_top": {"height_A": -1.44, "neighbours_A": {"Al": [1.8, 1.81], "Ni": [2.0, 2.22]}, "next_atom_beyond_those_A": 2.52, "Voronoi_volume_A3": 11.1, "Bader_charge_e": -1.55, "moment_muB": 0.02}, "top_over_its_two_ends_eV": {"r²SCAN": [0.82, 0.57]}, "top_over_the_lowest_form_eV": {"r²SCAN": 1.4}}, {"hop": 6, "between_forms": ["K", "G"], "atoms_that_move_A": [["O", 1.23]], "O_at_the_top": {"height_A": -1.4, "neighbours_A": {"Al": [1.81, 2.02], "Ni": [2.0, 2.01]}, "next_atom_beyond_those_A": 2.51, "Voronoi_volume_A3": 10.0, "moment_muB": -0.0}, "top_over_its_two_ends_eV": {"r²SCAN": [0.14, 0.75]}, "top_over_the_lowest_form_eV": {"r²SCAN": 1.58}}, {"hop": 7, "between_forms": ["J", "K"], "atoms_that_move_A": [["O", 2.17]], "O_at_the_top": {"height_A": -1.39, "neighbours_A": {"Al": [1.75, 1.79], "Ni": [2.02, 2.22]}, "next_atom_beyond_those_A": 2.64, "Voronoi_volume_A3": 9.9, "Bader_charge_e": -1.62}, "top_over_its_two_ends_eV": {"r²SCAN": [0.58, 0.5]}, "top_over_the_lowest_form_eV": {"r²SCAN": 1.94}}, {"hop": 8, "between_forms": ["J", "C"], "atoms_that_move_A": [["O", 2.32]], "O_at_the_top": {"height_A": -1.47, "neighbours_A": {"Al": [1.77, 1.85], "Ni": [1.93, 2.11]}, "next_atom_beyond_those_A": 2.57, "Voronoi_volume_A3": 9.8, "Bader_charge_e": -1.65}, "top": "A saddle that converged only to 0.13 eV/Å.", "top_over_its_two_ends_eV": {"r²SCAN": [0.74, 1.61]}, "top_over_the_lowest_form_eV": {"r²SCAN": 2.1}}], "lowest_route_along_[001]": {"hops_in_a_repeat": 6, "repeat_A": {"[001]": 11.45, "[1-10]": 0.0}, "highest_hop": 8, "migration_barrier_eV": {"r²SCAN": 2.1, "PBEsol": 2.04, "RPBE": 2.01}}, "lowest_route_along_[1-10]": {"hops_in_a_repeat": 7, "repeat_A": {"[001]": 0.0, "[1-10]": 8.1}, "highest_hop": 4, "migration_barrier_eV": {"r²SCAN": 1.35, "PBEsol": 1.3, "RPBE": 1.24}}}], "result": {"in the perfect crystal": {"migration_barrier_eV": {"r²SCAN": 0.06, "PBEsol": 0.15, "RPBE": 0.09}}, "along [001]": {"migration_barrier_eV": {"r²SCAN": 2.1, "PBEsol": 2.04, "RPBE": 2.01}}, "along [1-10]": {"migration_barrier_eV": {"r²SCAN": 1.35, "PBEsol": 1.3, "RPBE": 1.24}}, "segregation_energy_eV_negative_if_bound": {"r²SCAN": -3.01, "PBEsol": -2.75, "RPBE": -2.79}, "easiest_top_over_the_lowest_state_in_the_perfect_crystal_eV": {"r²SCAN": -1.66, "PBEsol": -1.46, "RPBE": -1.55}, "easiest_direction_less_the_perfect_crystal_eV": {"r²SCAN": 1.29, "PBEsol": 1.14, "RPBE": 1.15}, "agreement": "The methods agree on the sign. In r²SCAN, PBEsol and RPBE the migration barrier is higher along the interface. They span 0.15 eV, or 12% of the largest.", "with_the_segregation_energy_counted": {"about": "That difference plus the segregation energy is the change in the activation energy of the flux that this defect carries, while it's dilute and in equilibrium with the perfect crystal. A strongly bound one soon fills its sites, and then gains less. Another defect may carry more.", "easiest_direction_less_the_perfect_crystal_eV": {"r²SCAN": -1.72, "PBEsol": -1.61, "RPBE": -1.64}, "agreement": "The methods agree on the sign. In r²SCAN, PBEsol and RPBE that flux has a lower activation energy along the interface. They span 0.11 eV, or 6% of the largest."}, "log10_rates": {"about": "The common logarithm of (kT/h) exp(−E/kT), per second, with that migration barrier as E. The prefactor is assumed, and entropies and correlation are left out, so it may be off by a few powers of ten. It's for a defect that is already there.", "at_100_C": {"easiest direction": {"r²SCAN": -5.3, "PBEsol": -4.7, "RPBE": -3.9, "spread": 1.4}, "perfect crystal": {"r²SCAN": 12.1, "PBEsol": 10.9, "RPBE": 11.7, "spread": 1.2}}, "at_400_C": {"easiest direction": {"r²SCAN": 3.0, "PBEsol": 3.4, "RPBE": 3.9, "spread": 0.9}, "perfect crystal": {"r²SCAN": 12.7, "PBEsol": 12.0, "RPBE": 12.5, "spread": 0.7}}}}, "structures": {"of": "O as an interstitial, at the interface, relaxed in r²SCAN", "cell_A": [[0.0, 8.0993, 0.0], [-11.4542, 0.0, 0.0], [0.2327, -0.3445, 24.4566]], "interface_at_z_A": 12.23, "symbols": "Ni Al Ni Al Ni Al Ni Al Ni Al Ni Al Ni Al Ni Al N N N N N N N N N N N Al Al Al Al Al Al Al Al Al Al Al Ni Al Ni Al Ni Al Ni Al Ni Al Ni Al Ni Al Ni Al Ni Al Ni Al Ni Al Ni Al Ni Al Ni Al Ni Al Ni Al Ni Al Ni Al Ni Al Ni Al Ni Al Ni Al Ni Al Ni Al Ni Al Ni Al Ni Al Ni Al Ni Al Ni Al Ni Al Ni Al Ni Al Ni Al Ni Al Ni Al Ni Al Ni Al Ni Al Ni Al Ni Al Al Ni Al Ni Al Ni Ni Al Al Ni N N N N N N N N N N N Al Al Al Al Al Al Al Al Al Al Al N N N N N N N N N N N Al Al Al Al Al Al Al Al Al Al Al N N N N N N N N N N N Al Al Al Al Al Al Al Al Al Al Al O", "lowest_form_A": [[5.09, -0.4, 23.45], [6.52, -6.47, 23.68], [5.02, -4.46, 23.68], [6.48, -2.45, 23.76], [7.93, -0.39, 23.56], [9.36, -6.48, 23.72], [7.87, -4.44, 23.73], [9.36, -2.44, 23.8], [10.82, -0.41, 23.74], [0.75, -6.5, 23.74], [10.77, -4.47, 23.66], [0.78, -2.43, 23.79], [2.26, -0.44, 23.71], [3.63, -6.49, 23.71], [2.19, -4.51, 23.53], [3.64, -2.44, 23.75], [10.0, -6.96, 20.65], [6.87, -6.23, 20.62], [3.76, -5.52, 20.57], [0.62, -4.78, 20.55], [8.94, -4.02, 20.59], [5.83, -3.27, 20.62], [2.74, -2.56, 20.61], [11.07, -1.82, 20.6], [7.9, -1.08, 20.56], [4.77, -0.34, 20.54], [1.67, -7.69, 20.62], [8.25, -7.44, 21.22], [5.12, -6.71, 21.16], [2.01, -5.92, 21.19], [10.34, -5.18, 21.24], [7.21, -4.47, 21.28], [4.11, -3.79, 21.26], [1.0, -3.06, 21.16], [9.3, -2.25, 21.09], [6.15, -1.49, 21.16], [3.05, -0.79, 21.26], [11.4, -8.18, 21.29], [4.82, -6.13, 1.26], [6.23, -4.12, 1.26], [4.81, -2.12, 1.33], [6.23, -0.07, 1.18], [7.66, -6.13, 1.29], [9.11, -4.12, 1.25], [7.65, -2.1, 1.3], [9.08, -0.07, 1.23], [10.53, -6.16, 1.29], [0.53, -4.14, 1.22], [10.55, -2.1, 1.3], [0.54, -0.08, 1.26], [1.97, -6.18, 1.26], [3.37, -4.14, 1.22], [1.99, -2.1, 1.32], [3.42, -0.08, 1.22], [4.8, -4.13, 3.3], [6.24, -2.11, 3.33], [4.82, -0.09, 3.24], [6.24, -6.16, 3.28], [7.66, -4.14, 3.31], [9.09, -2.12, 3.31], [7.65, -0.09, 3.25], [9.08, -6.16, 3.28], [10.52, -4.15, 3.26], [0.5, -2.12, 3.3], [10.51, -0.09, 3.27], [0.5, -6.16, 3.26], [1.94, -4.14, 3.25], [3.38, -2.12, 3.33], [1.95, -0.09, 3.28], [3.38, -6.16, 3.27], [4.81, -2.15, 5.35], [6.24, -8.2, 5.32], [4.82, -6.17, 5.24], [6.23, -4.15, 5.34], [7.67, -2.14, 5.36], [9.06, -8.2, 5.3], [7.66, -6.15, 5.3], [9.1, -4.14, 5.34], [10.51, -2.11, 5.34], [0.48, -8.2, 5.28], [10.49, -6.18, 5.27], [0.48, -4.15, 5.29], [1.9, -2.11, 5.33], [3.38, -0.11, 5.28], [1.9, -6.19, 5.24], [3.34, -4.15, 5.3], [4.79, -8.24, 7.34], [6.2, -6.17, 7.3], [4.73, -4.13, 7.35], [6.23, -2.14, 7.38], [7.69, -8.21, 7.39], [9.08, -6.19, 7.33], [7.66, -4.15, 7.39], [9.1, -2.15, 7.4], [10.49, -8.22, 7.31], [0.43, -6.17, 7.28], [10.52, -4.16, 7.36], [0.48, -2.18, 7.39], [1.89, -8.22, 7.27], [3.35, -6.18, 7.18], [1.89, -4.18, 7.31], [3.32, -2.13, 7.32], [4.66, -6.06, 9.18], [6.1, -4.15, 9.41], [4.68, -2.12, 9.33], [6.21, -8.17, 9.27], [7.61, -6.14, 9.3], [9.13, -4.23, 9.38], [7.66, -2.25, 9.45], [9.12, -8.32, 9.4], [10.48, -6.31, 9.38], [3.31, -1.61, 11.31], [10.63, -2.17, 9.49], [0.53, -8.22, 9.3], [1.89, -6.23, 9.07], [3.13, -4.16, 9.44], [1.94, -2.05, 9.41], [3.32, -8.07, 9.27], [4.55, -3.68, 11.32], [6.23, -1.78, 11.37], [5.6, -6.38, 11.36], [7.49, -4.46, 11.3], [9.19, -2.4, 11.37], [3.19, -5.9, 11.12], [8.71, -6.58, 11.42], [10.35, -4.74, 11.34], [10.77, -8.14, 11.28], [0.83, -6.1, 11.21], [0.67, -2.88, 11.28], [0.51, -4.28, 9.41], [8.34, -7.31, 13.16], [5.23, -6.63, 13.21], [1.99, -5.94, 12.92], [10.37, -5.12, 13.29], [7.27, -4.42, 13.28], [4.14, -3.69, 13.24], [1.0, -2.92, 13.14], [9.31, -2.19, 13.23], [6.25, -1.54, 13.24], [3.14, -0.84, 13.04], [11.4, -8.1, 13.16], [10.09, -6.9, 13.79], [6.96, -6.16, 13.81], [3.79, -5.46, 13.64], [0.67, -4.69, 13.71], [8.99, -3.96, 13.79], [5.89, -3.28, 13.8], [2.76, -2.55, 13.78], [11.06, -1.74, 13.75], [7.97, -0.97, 13.76], [4.87, -0.31, 13.7], [1.72, -7.72, 13.6], [10.05, -6.95, 15.67], [6.92, -6.22, 15.69], [3.77, -5.49, 15.58], [0.69, -4.74, 15.62], [9.0, -3.99, 15.7], [5.87, -3.28, 15.69], [2.74, -2.53, 15.65], [11.08, -1.8, 15.65], [7.96, -1.03, 15.66], [4.82, -0.33, 15.61], [1.72, -7.7, 15.54], [8.3, -7.39, 16.26], [5.16, -6.67, 16.19], [2.05, -5.95, 16.19], [10.38, -5.18, 16.21], [7.25, -4.45, 16.25], [4.12, -3.74, 16.2], [1.0, -2.99, 16.23], [9.33, -2.23, 16.24], [6.2, -1.51, 16.21], [3.08, -0.77, 16.2], [11.44, -8.13, 16.21], [8.28, -7.37, 18.15], [5.14, -6.65, 18.09], [2.02, -5.93, 18.09], [10.36, -5.18, 18.11], [7.22, -4.44, 18.14], [4.1, -3.71, 18.11], [0.99, -2.97, 18.12], [9.32, -2.22, 18.14], [6.18, -1.49, 18.11], [3.05, -0.76, 18.1], [11.41, -8.12, 18.12], [10.03, -6.93, 18.73], [6.88, -6.19, 18.71], [3.76, -5.47, 18.67], [0.64, -4.74, 18.66], [8.97, -4.0, 18.69], [5.84, -3.25, 18.7], [2.74, -2.52, 18.7], [11.07, -1.78, 18.69], [7.92, -1.04, 18.67], [4.79, -0.31, 18.66], [1.69, -7.68, 18.72], [6.07, -8.1, 11.06]], "top_of_the_easiest_route_A": [[5.09, -0.4, 23.45], [6.52, -6.47, 23.68], [5.02, -4.46, 23.68], [6.48, -2.45, 23.76], [7.93, -0.39, 23.56], [9.36, -6.48, 23.72], [7.87, -4.44, 23.73], [9.36, -2.44, 23.8], [10.82, -0.41, 23.74], [0.75, -6.5, 23.74], [10.77, -4.47, 23.66], [0.78, -2.43, 23.79], [2.26, -0.44, 23.71], [3.63, -6.49, 23.71], [2.19, -4.51, 23.53], [3.64, -2.44, 23.75], [10.0, -6.96, 20.65], [6.87, -6.23, 20.62], [3.76, -5.52, 20.57], [0.62, -4.78, 20.55], [8.94, -4.02, 20.59], [5.83, -3.27, 20.62], [2.74, -2.56, 20.61], [11.07, -1.82, 20.6], [7.9, -1.08, 20.56], [4.77, -0.34, 20.54], [1.67, -7.69, 20.62], [8.25, -7.44, 21.22], [5.12, -6.71, 21.16], [2.01, -5.92, 21.19], [10.34, -5.18, 21.24], [7.21, -4.47, 21.28], [4.11, -3.79, 21.26], [1.0, -3.06, 21.16], [9.3, -2.25, 21.09], [6.15, -1.49, 21.16], [3.05, -0.79, 21.26], [11.4, -8.18, 21.29], [4.83, -6.12, 1.26], [6.24, -4.11, 1.26], [4.81, -2.1, 1.33], [6.24, -0.06, 1.18], [7.66, -6.12, 1.28], [9.11, -4.11, 1.25], [7.65, -2.08, 1.3], [9.08, -0.06, 1.22], [10.53, -6.15, 1.28], [0.53, -4.12, 1.22], [10.55, -2.09, 1.3], [0.54, -0.07, 1.26], [1.97, -6.16, 1.26], [3.37, -4.12, 1.22], [1.99, -2.09, 1.32], [3.42, -0.07, 1.22], [4.82, -4.11, 3.29], [6.25, -2.08, 3.32], [4.83, -0.05, 3.25], [6.26, -6.13, 3.27], [7.68, -4.11, 3.31], [9.1, -2.08, 3.31], [7.66, -0.06, 3.24], [9.09, -6.13, 3.27], [10.52, -4.11, 3.27], [0.5, -2.09, 3.31], [10.51, -0.06, 3.25], [0.5, -6.13, 3.26], [1.94, -4.11, 3.24], [3.38, -2.08, 3.32], [1.95, -0.06, 3.29], [3.38, -6.14, 3.26], [4.83, -2.09, 5.34], [6.26, -8.16, 5.3], [4.85, -6.13, 5.23], [6.25, -4.1, 5.33], [7.69, -2.09, 5.34], [9.08, -8.15, 5.31], [7.69, -6.11, 5.3], [9.11, -4.1, 5.38], [10.51, -2.07, 5.36], [0.46, -8.15, 5.27], [10.47, -6.13, 5.25], [0.47, -4.1, 5.28], [1.89, -2.07, 5.34], [3.39, -0.06, 5.28], [1.9, -6.14, 5.22], [3.36, -4.1, 5.27], [4.83, -8.16, 7.31], [6.24, -6.11, 7.3], [4.77, -4.07, 7.3], [6.24, -2.06, 7.38], [7.7, -8.13, 7.37], [9.07, -6.11, 7.39], [7.64, -4.08, 7.41], [9.1, -2.08, 7.42], [10.51, -8.15, 7.32], [0.4, -6.1, 7.21], [10.54, -4.09, 7.48], [0.51, -2.12, 7.41], [1.85, -8.15, 7.25], [3.37, -6.12, 7.14], [1.9, -4.13, 7.21], [3.34, -2.05, 7.3], [4.69, -6.04, 9.08], [6.08, -4.02, 9.39], [4.68, -1.94, 9.4], [6.21, -8.14, 9.34], [7.5, -6.12, 9.48], [9.01, -4.14, 9.42], [7.68, -2.06, 9.48], [9.2, -8.16, 9.39], [10.56, -6.12, 9.36], [3.33, -1.48, 11.32], [10.62, -2.17, 9.46], [0.54, -8.08, 9.36], [1.87, -6.12, 8.96], [3.21, -3.99, 9.26], [1.96, -1.89, 9.44], [3.32, -8.01, 9.18], [4.48, -3.59, 11.32], [6.23, -1.95, 11.36], [5.66, -6.25, 11.39], [7.37, -4.3, 11.33], [9.19, -2.21, 11.41], [7.72, -8.12, 11.21], [9.04, -6.19, 11.5], [10.5, -4.4, 11.19], [10.77, -8.37, 11.31], [2.19, -5.78, 11.2], [0.7, -2.62, 11.31], [0.72, -4.15, 9.48], [8.33, -7.34, 13.12], [5.28, -6.66, 13.21], [2.02, -5.93, 13.06], [10.3, -5.21, 13.1], [7.27, -4.45, 13.3], [4.12, -3.74, 13.23], [0.98, -2.94, 13.17], [9.31, -2.22, 13.29], [6.2, -1.53, 13.22], [3.12, -0.82, 13.08], [11.4, -8.14, 13.17], [10.09, -6.97, 13.78], [6.97, -6.19, 13.84], [3.81, -5.5, 13.7], [0.62, -4.74, 13.65], [8.98, -3.99, 13.78], [5.87, -3.31, 13.79], [2.75, -2.57, 13.77], [11.06, -1.76, 13.79], [7.95, -1.01, 13.75], [4.85, -0.31, 13.72], [1.69, -7.71, 13.62], [10.04, -6.96, 15.66], [6.93, -6.23, 15.7], [3.78, -5.51, 15.61], [0.65, -4.76, 15.58], [9.0, -4.02, 15.68], [5.86, -3.29, 15.68], [2.74, -2.55, 15.65], [11.08, -1.81, 15.68], [7.94, -1.05, 15.66], [4.81, -0.34, 15.62], [1.71, -7.71, 15.56], [8.3, -7.41, 16.27], [5.16, -6.68, 16.21], [2.03, -5.96, 16.17], [10.37, -5.2, 16.23], [7.25, -4.46, 16.25], [4.11, -3.75, 16.21], [0.99, -3.01, 16.21], [9.32, -2.25, 16.23], [6.19, -1.52, 16.21], [3.06, -0.79, 16.2], [11.43, -8.15, 16.22], [8.28, -7.38, 18.15], [5.14, -6.66, 18.11], [2.02, -5.93, 18.08], [10.35, -5.19, 18.12], [7.22, -4.44, 18.14], [4.1, -3.72, 18.11], [0.99, -2.99, 18.11], [9.31, -2.23, 18.13], [6.17, -1.5, 18.11], [3.04, -0.77, 18.1], [11.4, -8.12, 18.12], [10.02, -6.94, 18.74], [6.88, -6.2, 18.71], [3.76, -5.48, 18.67], [0.64, -4.75, 18.67], [8.96, -4.0, 18.7], [5.84, -3.26, 18.71], [2.73, -2.53, 18.7], [11.07, -1.79, 18.69], [7.92, -1.05, 18.67], [4.79, -0.32, 18.66], [1.68, -7.68, 18.72], [3.91, -6.25, 10.99]]}, "notes_on_the_results": {"doubts": ["For O as an interstitial, at the interface: its lowest form also has Ni of the clean cell over 0.7 Å from any site, as when the guest pushes an atom aside or takes its place, or the other material flexes. Its routes don't pass that form, so its barriers assume equilibrium between the forms, and leaving it may take more."]}, "run_times": ["search for forms and paths on the learned potential PET-MAD, 2 runs (197 atoms): 4 to 2,967 s each on 16 vCPUs (AMD EPYC, Intel Xeon).", "r²SCAN relaxations of forms, paths and saddles in the DFT code, 39 runs (129 to 197 atoms): 126 to 6,075 s each on 8 vCPUs (AMD EPYC, AMD EPYC 9755, Intel Xeon).", "search for forms and paths on the learned potential PET-MAD, 11 runs (129 to 197 atoms): 3 to 1,069 s each on 8 vCPUs (AMD EPYC, Intel Xeon).", "r²SCAN single point, with a search for lower electronic states, in the DFT code, 19 runs (197 atoms): 46 to 96 s each on one H100.", "PBEsol stresses of the perfect crystal, for its lattice, in the DFT code (2 atoms): 5 s on 16 vCPUs (AMD EPYC).", "PBEsol single point, with a search for lower electronic states, in the DFT code, 4 runs (196 to 197 atoms): 24 to 30 s each on one H100.", "RPBE stresses of the perfect crystal, for its lattice, in the DFT code (2 atoms): 7 s on 16 vCPUs (AMD EPYC).", "RPBE single point, with a search for lower electronic states, in the DFT code, 4 runs (196 to 197 atoms): 25 to 38 s each on one H100.", "r²SCAN single point, with a search for lower electronic states, in the DFT code, 3 runs (129 to 196 atoms): 263 to 844 s each on 16 vCPUs (AMD EPYC, Intel Xeon).", "PBEsol single point, with a search for lower electronic states, in the DFT code, 2 runs (129 atoms): 84 to 278 s each on 16 vCPUs (AMD EPYC, Intel Xeon).", "RPBE single point, with a search for lower electronic states, in the DFT code, 2 runs (129 atoms): 108 to 128 s each on 16 vCPUs (AMD EPYC, AMD EPYC 9R45).", "r²SCAN single point, with a search for lower electronic states, in the DFT code (128 atoms): 32 s on one H200.", "PBEsol single point, with a search for lower electronic states, in the DFT code (128 atoms): 19 s on one H200.", "RPBE single point, with a search for lower electronic states, in the DFT code (128 atoms): 20 s on one H200."]}